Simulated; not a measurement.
{"series": "Nb clusters on Co(0001)", "what_changes": "the number of atoms", "about": "These values are gathered from the members' own records, and the series may have further members that aren't given here. A pair of members is compared in the methods that have both. The methods disagree on it if two put it in opposite orders, each by more than any stated margin, and it's otherwise too close to tell if one is within that margin. Signs are counted likewise. A percentage is null where the mean size is within the margin. Agreement between methods doesn't show that they're right.", "quantities": [{"quantity": "binding of the last atom, against a lone adatom, in eV", "methods_and_checks": ["Slab DFT in our DFT code, on the lowest flat and heaped clusters that a search with learned potentials and DFT found. Each semilocal method relaxed those, and any hybrid's or VASP's values are single points. A positive binding is a gain. One that breaks or much stretches a bond of the slab counts as reacted, and is used only where no other was found, or where most clusters react. A cluster is heaped if an atom sits on top of others, or stands over 1.2 Å above one and clearly further from the slab, so an upright one counts. Any other is called flat, and can be tilted, puckered or even three-dimensional. Either may be a saddle. This method missed our own marks against measurements. In r²SCAN+rVV10, dimers' binding on metals had a median error of 47% (0.09 eV; always guessing the measured median gives 34%), too strong in 6 of 14, with the right sign in 10 of 11 changes over 0.1 eV. Lone atoms' binding, nearly all on metals, had a median error of 26% (0.53 eV; always guessing the measured median gives 15%), too strong in 21 of 26, with the right sign in 48 of 62 changes over 0.1 eV. Whether the flat cluster of six is the lower gave the observed wetting in 50 of 59 pairs, and wrongly said 'wets' in 9 and 'does not wet' in 0, while guessing that metals alone are wetted gets 50. No nitride, silica or passivated face was among these. The search can miss a form's lowest cluster, and the slab, its mesh or a sheet's cell can be too small. A search of twice the effort from another seed, on 25 random pairs whose surface mostly stays intact, ended over 0.1 eV lower for 8 of 129 structures and as much higher for 1 (by at most 1.2 eV, or 11% of that one's binding against free atoms). It found 6 forms that the first hadn't, and missed 3. With a denser mesh (and a metal one layer thicker) or a wider sheet, the binding per atom of 12 clusters of four against free atoms moved by at most 0.09 eV (2%). Heaped less flat moved by at most 0.11 eV (10% of its mean size), but for one case whose new search missed the lowest heap, by 2.0 eV."], "members": [{"member": "2 atoms", "RPBE": -0.05, "r²SCAN+rVV10": -0.24}, {"member": "3 atoms", "RPBE": 0.47, "r²SCAN+rVV10": 0.69}, {"member": "4 atoms", "note": "Its own record lists doubts.", "RPBE": 0.43, "r²SCAN+rVV10": 0.5}], "agreement": {"margin": 0.05, "r²SCAN+rVV10 against RPBE": {"on_each_member's_sign": {"agree": 2, "disagree": 0, "too_close_to_tell": 1}, "on_each_pair's_order": {"agree": 2, "disagree": 0, "too_close_to_tell": 1}, "mean_difference": 0.0333, "mean_absolute_difference_as_percent_of_the_mean_size": 50.5, "mean_absolute_difference_in_changes_between_members_as_percent_of_their_mean_size": 78.8}}}, {"quantity": "energy per atom over the bulk metal, in eV", "methods_and_checks": ["Slab DFT in our DFT code, on the lowest flat and heaped clusters that a search with learned potentials and DFT found. Each semilocal method relaxed those, and any hybrid's or VASP's values are single points. A positive binding is a gain. One that breaks or much stretches a bond of the slab counts as reacted, and is used only where no other was found, or where most clusters react. A cluster is heaped if an atom sits on top of others, or stands over 1.2 Å above one and clearly further from the slab, so an upright one counts. Any other is called flat, and can be tilted, puckered or even three-dimensional. Either may be a saddle. This method missed our own marks against measurements. In r²SCAN+rVV10, dimers' binding on metals had a median error of 47% (0.09 eV; always guessing the measured median gives 34%), too strong in 6 of 14, with the right sign in 10 of 11 changes over 0.1 eV. Lone atoms' binding, nearly all on metals, had a median error of 26% (0.53 eV; always guessing the measured median gives 15%), too strong in 21 of 26, with the right sign in 48 of 62 changes over 0.1 eV. Whether the flat cluster of six is the lower gave the observed wetting in 50 of 59 pairs, and wrongly said 'wets' in 9 and 'does not wet' in 0, while guessing that metals alone are wetted gets 50. No nitride, silica or passivated face was among these. The search can miss a form's lowest cluster, and the slab, its mesh or a sheet's cell can be too small. A search of twice the effort from another seed, on 25 random pairs whose surface mostly stays intact, ended over 0.1 eV lower for 8 of 129 structures and as much higher for 1 (by at most 1.2 eV, or 11% of that one's binding against free atoms). It found 6 forms that the first hadn't, and missed 3. With a denser mesh (and a metal one layer thicker) or a wider sheet, the binding per atom of 12 clusters of four against free atoms moved by at most 0.09 eV (2%). Heaped less flat moved by at most 0.11 eV (10% of its mean size), but for one case whose new search missed the lowest heap, by 2.0 eV."], "members": [{"member": "2 atoms", "RPBE": 1.17, "r²SCAN+rVV10": 1.37}, {"member": "3 atoms", "RPBE": 1.0, "r²SCAN+rVV10": 1.1}, {"member": "4 atoms", "note": "Its own record lists doubts.", "RPBE": 0.93, "r²SCAN+rVV10": 1.02}], "agreement": {"margin": 0.04, "r²SCAN+rVV10 against RPBE": {"on_each_member's_sign": {"agree": 3, "disagree": 0}, "on_each_pair's_order": {"agree": 3, "disagree": 0}, "mean_difference": 0.13, "mean_absolute_difference_as_percent_of_the_mean_size": 12.6, "mean_absolute_difference_in_changes_between_members_as_percent_of_their_mean_size": 45.8}}}]}